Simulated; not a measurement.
{"material": "P-62m Pd₂Ge(11-21) on R3m GeTe(11-20)", "family": "metals on semiconductors and insulators", "design": {"substrate": "GeTe", "film": "Pd2Ge", "fit": 1}, "method": "One abrupt interface between two stoichiometric slabs in vacuum, at 0 K, with the film strained to the substrate. Indices are on the axes of each space group's standard setting. Each crystal was relaxed beforehand in r²SCAN+rVV10 in VASP. The learned potential PET-MAD ranked its faces and endings, and with D3 chose the arrangement, and but for magnetic metals and some other magnets set the film's thinning and inner displacements and each slab's far face, which DFT holds as they are. r²SCAN+rVV10 in our DFT code (PAW, 480 eV, dipole correction) relaxed up to 6 Å on each side of the interface, and the same atoms of each slab alone, for up to three pairs of endings. The values are those of the pair with the highest work of separation less the cost of its two cuts, which is the potential's less what the bare slabs gain in DFT. Band edges are those of the unstrained bulk crystals in HSE06, plus any spin–orbit shift, lined up by the atoms' potentials in each slab's middle, and followed to the interface along any field there. The spin–orbit shifts of GeTe are HSE06's own, on that build. They're how far the whole zone's edges move, against the mean potential, when the coupling is turned on.", "check_against_measurements": {"summary": "The barriers were compared with published measurements on 249 pairs, whatever face was measured and with a pair's two barriers related by its measured gap, and were 0.45 eV off for electrons and 0.53 for holes (root mean square), with the largest misses on wide gaps. Their differences between two substrates under one metal beat predicting none, though for electrons only narrowly without the gaps of over 5 eV, but those between two metals on one substrate didn't: they were 0.44 eV off against 0.38, though 70% of those measured at 0.2 eV or more had the right sign. The works were compared with those of 62 pairs, mostly from liquid drops on ceramics or glass and then raised by 28% (the median by which the solid metals' calculated surface energies exceed their liquids' measured surface tensions), and were 0.76 J/m² too high on average, most of all on nitrides, SiC and diamond, and their differences were worse than predicting none (1.04 against 0.54 J/m²). The dipole is unchecked. Where two metals' barriers were calculated to differ by 0.65 eV or more, the measured difference was typically a third of that, so a ranking of metals is the calculation's, and may not hold in real contacts. The 25 electron barriers that were calculated at 0.6 eV or less, with 1.5 eV or more for holes, were 0.5 eV too low on average. About a fifth of the library was added after this comparison: most of its magnets, ordered alloys and semimetals, every crystal of over 24 atoms, and those with Pr, Nd or a noble gas. Eleven electron barriers with those metals, seven of them Cr's, were then 0.77 eV off, or 0.43 without Cr on BN, which was 2.2 eV too low. Three more were stopped unfinished.", "properties": {"electron barrier": {"bar": "missed, with an error in a change of substrate of 0.63 eV, against a bar of 0.40 and 1.31 for predicting no change", "least_change_taken_as_resolved": "0.65 eV"}, "hole barrier": {"bar": "missed, with an error in a change of substrate of 0.80 eV, against a bar of 0.40 and 1.71 for predicting no change", "least_change_taken_as_resolved": "0.8 eV"}}, "failed": {"a barrier's change between two metals on one substrate": "an error of 0.44 eV, against a bar of 0.40 and 0.38 for predicting no change", "work of separation": "an error in a change of 1.04 J/m², against a bar of 0.45 and 0.54 for predicting no change"}}, "known_limit": "Against measurements of liquid metals on crystals with a gap, this method's works of separation did worse than predicting no change. They are those of ideal, clean faces, and can be many times the measured ones, above all on diamond, SiC and nitrides. Our DFT code often warns that a k-mesh, which is shifted off Γ, lacks the crystal's symmetry. For 107 bulk crystals with that warning, the HSE06 gaps were within 0.1 eV of VASP's. Its effect on the slabs is untested.", "warnings": ["Nothing tests how far the two crystals would react in time, or whether this interface could be grown. Other faces, endings or oxygen contents can give very different values."], "caution": "Some of these results are doubtful; see the notes after them.", "substrate": {"formula": "GeTe", "space_group": "R3m", "lattice_lengths_A": [4.177, 4.177, 10.751], "face": "(11-20)", "cells_in_the_ending": 1, "outer_planes_before_relaxing": "GeTe, GeTe at 2.1 Å", "on_the_relaxed_bare_face": "each element's outermost atom lies at a depth of 0.0 Å for Te and 0.2 Å for Ge", "hse06_gap_eV": 0.6, "r2scan_rvv10_gap_without_spin_orbit_coupling_eV": 0.55, "spin_orbit_coupling_included": true, "bare_ionisation_energy_eV": 4.65, "bare_electron_affinity_eV": 4.05}, "film": {"formula": "Pd2Ge", "space_group": "P-62m", "lattice_lengths_A": [6.668, 6.668, 3.485], "face": "(11-21)", "cells_in_the_ending": 1, "outer_planes_before_relaxing": "Pd₂Ge₂, Pd₃ at 0.7 Å, PdGe at 1.2 Å, Pd₂Ge₂ at 2.5 Å", "on_the_relaxed_bare_face": "each element's outermost atom lies at a depth of 0.0 Å for Ge and 0.1 Å for Pd", "note": "The lattice lengths are the unstrained crystal's, and the bare levels the strained film's.", "bare_work_function_eV": 4.89}, "fit": "2 cells of Pd₂Ge(11-21) on 4 of GeTe(11-20), with [2-1-1-3] along [1-100], in 103.7 Å² and 178 atoms; the film is strained by −2.9% and −4.2% in the plane and +4.8% along its normal", "values": {"electron_barrier_eV": 0.72, "hole_barrier_eV": -0.12, "work_of_separation_J_per_m2": 1.1, "shortest_distance_across_A": 2.46, "interface_dipole_eV": 0.12}, "standard_errors": {"electron_barrier_eV": 0.2, "hole_barrier_eV": 0.2, "interface_dipole_eV": 0.2}, "definitions": {"electron_barrier_eV": "The substrate's conduction edge less the Fermi level.", "hole_barrier_eV": "The Fermi level less the substrate's valence edge.", "work_of_separation_J_per_m2": "The energy to part the interface into two relaxed slabs, with the film still strained.", "shortest_distance_across_A": "The shortest distance between an atom of the substrate and one of the film.", "interface_dipole_eV": "How far joining raises the film's levels against the substrate's, from where a common vacuum level puts them.", "standard_errors": "Rough allowances for tied endings, a field in a slab, charge in r²SCAN's bands or a semimetal's gap on the k-mesh. They aren't statistical, and leave out the method's own error."}, "search": ["the learned potential PET-MAD, with D3's dispersion, relaxed 32 placings, and has a work of separation of 1.20 J/m² for this one", "GeTe ends, before relaxing and in one cell of its face, in GeTe, GeTe at 2.1 Å", "Pd₂Ge ends, before relaxing and in one cell of its face, in Pd₂Ge₂, Pd₃ at 0.7 Å, PdGe at 1.2 Å, Pd₂Ge₂ at 2.5 Å"], "other_endings": [], "bonding": "shortest distance across 2.46 Å (Pd–Ge, the film's atom first); contacts within 1.17 times their covalent radii and 0.7 Å of both atoms' shortest: Pd–Ge 4.8 per nm² at 2.46–2.62 Å, Ge–Ge 1.9 per nm² at 2.57–2.66 Å, Ge–Te 1.9 per nm² at 2.67–2.81 Å, Pd–Te 4.8 per nm² at 2.75–3.12 Å", "structure": {"cell_A": [[-4.039, 6.002, 0.0], [-13.239, -6.002, 0.0], [0.0, 0.0, 48.0]], "symbols": "Ge Te Ge Te Ge Te Ge Te Ge Te Ge Te Ge Te Ge Te Ge Te Ge Te Ge Te Ge Te Ge Te Ge Te Ge Te Ge Te Ge Te Ge Te Ge Te Ge Te Ge Te Ge Te Ge Te Ge Te Ge Te Ge Te Ge Te Ge Te Ge Te Ge Te Ge Te Ge Te Ge Te Ge Te Ge Te Ge Te Ge Te Ge Te Ge Te Ge Te Ge Te Ge Te Ge Te Ge Te Ge Pd Pd Pd Pd Pd Pd Ge Ge Ge Pd Pd Pd Pd Pd Pd Ge Ge Ge Pd Pd Pd Pd Pd Pd Ge Ge Ge Pd Pd Pd Pd Pd Pd Ge Ge Ge Pd Pd Pd Pd Pd Pd Ge Ge Ge Pd Pd Pd Pd Pd Pd Ge Ge Ge Pd Pd Pd Pd Pd Pd Ge Ge Ge Pd Pd Pd Pd Pd Pd Ge Ge Ge Pd Pd Pd Pd Pd Pd Ge Ge Ge Pd Pd Pd Pd Pd Pd Ge Ge", "substrate_atoms": 88, "positions_from_the_learned_potential_A": [[-4.62, 0.07, 7.1], [-8.85, 2.76, 6.83], [-6.84, -3.07, 8.71], [-6.84, -0.22, 8.9], [-4.41, 0.08, 11.17], [-8.82, 2.79, 11.09], [-10.68, 2.99, 13.16], [-6.79, -0.21, 13.16], [-4.34, -0.01, 15.25], [-8.81, 2.79, 15.25], [-10.68, 2.99, 17.33], [-6.79, -0.21, 17.33], [-4.34, -0.01, 19.42], [-8.81, 2.79, 19.42], [-10.68, 2.99, 21.51], [-6.79, -0.21, 21.51], [-4.35, 0.06, 23.7], [-8.8, 2.8, 23.58], [-6.83, -2.94, 25.57], [-6.79, -0.17, 25.7], [-4.36, 0.12, 27.9], [-8.8, 2.85, 27.33], [-0.3, 0.07, 7.1], [-4.53, 2.76, 6.83], [-6.56, 2.94, 8.71], [-2.52, -0.22, 8.9], [-0.09, 0.08, 11.17], [-4.5, 2.79, 11.09], [-6.36, 2.99, 13.16], [-2.47, -0.21, 13.16], [-4.06, 5.99, 15.25], [-4.49, 2.79, 15.25], [-6.36, 2.99, 17.33], [-2.47, -0.21, 17.33], [-4.06, 5.99, 19.42], [-4.49, 2.79, 19.42], [-6.36, 2.99, 21.51], [-2.47, -0.21, 21.51], [-13.23, -6.0, 23.68], [-4.44, 2.83, 23.55], [-6.36, 3.08, 25.87], [-2.44, -0.13, 25.83], [-13.02, -5.68, 27.94], [-4.53, 2.95, 28.09], [-13.26, 0.07, 7.1], [-13.45, -3.24, 6.83], [-2.24, 2.94, 8.71], [-15.48, -0.22, 8.9], [-13.05, 0.08, 11.17], [-13.42, -3.21, 11.09], [-2.04, 2.99, 13.16], [-15.43, -0.21, 13.16], [-12.98, -0.01, 15.25], [-13.41, -3.21, 15.25], [-2.04, 2.99, 17.33], [-15.43, -0.21, 17.33], [-12.98, -0.01, 19.42], [-13.41, -3.21, 19.42], [-2.04, 2.99, 21.51], [-15.43, -0.21, 21.51], [-13.04, 0.0, 23.65], [-13.41, -3.16, 23.63], [-15.26, -2.92, 25.84], [-15.32, -0.13, 25.66], [-11.38, 0.45, 28.58], [-13.26, -2.94, 27.76], [-8.94, 0.07, 7.1], [-9.13, -3.24, 6.83], [-11.16, -3.07, 8.71], [-11.16, -0.22, 8.9], [-8.73, 0.08, 11.17], [-9.1, -3.21, 11.09], [-10.96, -3.01, 13.16], [-11.11, -0.21, 13.16], [-8.66, -0.01, 15.25], [-9.09, -3.21, 15.25], [-10.96, -3.01, 17.33], [-11.11, -0.21, 17.33], [-8.66, -0.01, 19.42], [-9.09, -3.21, 19.42], [-10.96, -3.01, 21.51], [-11.11, -0.21, 21.51], [-8.77, 0.0, 23.69], [-9.1, -3.19, 23.57], [-11.03, -2.92, 25.74], [-11.09, -0.16, 25.6], [-8.65, 0.14, 27.95], [-9.01, -3.25, 27.68], [-5.52, -0.06, 41.17], [-6.17, -2.32, 41.08], [-10.94, 1.07, 40.56], [-12.99, -0.86, 40.62], [-10.25, -1.64, 40.62], [-10.34, -4.49, 39.96], [-7.81, -0.34, 39.96], [-8.3, -2.93, 40.11], [-8.71, 2.06, 40.1], [-11.41, -0.5, 38.73], [-5.45, 0.2, 38.58], [-6.21, -2.43, 38.2], [-12.3, 1.68, 38.05], [-9.5, 0.89, 38.05], [-9.46, -1.9, 37.78], [-7.19, 2.33, 37.79], [-7.49, -0.28, 37.35], [-10.59, -4.28, 37.35], [-10.74, 1.85, 36.16], [-11.41, -0.5, 36.18], [-5.54, -0.09, 35.64], [-7.6, -1.98, 35.59], [-8.83, 3.22, 35.59], [-8.85, 0.44, 35.2], [-13.1, 1.64, 35.2], [-6.81, 2.07, 34.89], [-9.94, -1.95, 34.89], [-5.98, -1.75, 33.71], [-10.72, 1.94, 33.63], [-11.51, -0.68, 33.13], [-6.9, 0.4, 33.08], [-10.74, -3.36, 33.01], [-8.08, 2.85, 32.68], [-8.39, -1.96, 32.75], [-12.78, 1.42, 32.39], [-9.25, 0.42, 32.44], [-5.37, 0.7, 31.1], [-6.0, -1.67, 31.19], [-10.77, 1.74, 30.67], [-12.86, -0.11, 30.44], [-10.14, -0.9, 30.51], [-10.13, -3.7, 30.18], [-7.73, 0.43, 30.25], [-8.11, -2.19, 30.13], [-8.55, 2.79, 30.01], [-12.14, -3.06, 41.17], [-12.79, -5.32, 41.08], [-4.32, 4.07, 40.56], [-6.37, 2.14, 40.62], [-3.63, 1.36, 40.62], [-3.72, -1.49, 39.96], [-14.43, -3.34, 39.96], [-1.68, 0.07, 40.11], [-15.33, -0.94, 40.1], [-4.79, 2.5, 38.73], [-12.07, -2.8, 38.58], [-12.83, -5.43, 38.2], [-5.68, 4.68, 38.05], [-2.88, 3.89, 38.05], [-2.84, 1.11, 37.78], [-13.81, -0.67, 37.79], [-14.11, -3.28, 37.35], [-3.97, -1.28, 37.35], [-4.12, 4.85, 36.16], [-4.79, 2.5, 36.18], [-12.16, -3.09, 35.64], [-0.98, 1.02, 35.59], [-15.45, 0.22, 35.59], [-15.47, -2.56, 35.2], [-6.48, 4.64, 35.2], [-13.45, -0.93, 34.88], [-3.31, 1.07, 34.87], [-12.61, -4.77, 33.67], [-4.11, 4.91, 33.64], [-4.89, 2.32, 33.08], [-13.52, -2.6, 33.07], [-4.09, -0.36, 33.03], [-14.8, -0.19, 32.61], [-1.75, 1.03, 32.71], [-6.11, 4.46, 32.28], [-2.62, 3.4, 32.4], [-12.02, -2.31, 31.07], [-12.68, -4.67, 31.12], [-4.01, 4.66, 30.7], [-6.14, 2.87, 30.34], [-3.39, 1.99, 30.49], [-3.56, -0.76, 30.11], [-14.39, -2.43, 30.22], [-1.5, 0.58, 29.99], [-15.21, -0.07, 29.71]], "relaxed_positions_A": [[-4.62, 0.07, 7.1], [-8.85, 2.76, 6.83], [-6.84, -3.07, 8.71], [-6.84, -0.22, 8.9], [-4.41, 0.08, 11.17], [-8.82, 2.79, 11.09], [-10.68, 2.99, 13.16], [-6.79, -0.21, 13.16], [-4.34, -0.01, 15.25], [-8.81, 2.79, 15.25], [-10.68, 2.99, 17.33], [-6.79, -0.21, 17.33], [-4.34, -0.01, 19.42], [-8.81, 2.79, 19.42], [-10.68, 2.99, 21.51], [-6.79, -0.21, 21.51], [-4.34, 0.05, 23.64], [-8.8, 2.81, 23.59], [-6.8, -2.95, 25.54], [-6.79, -0.16, 25.72], [-4.36, 0.13, 27.88], [-8.79, 2.82, 27.33], [-0.3, 0.07, 7.1], [-4.53, 2.76, 6.83], [-6.56, 2.94, 8.71], [-2.52, -0.22, 8.9], [-0.09, 0.08, 11.17], [-4.5, 2.79, 11.09], [-6.36, 2.99, 13.16], [-2.47, -0.21, 13.16], [-4.06, 5.99, 15.25], [-4.49, 2.79, 15.25], [-6.36, 2.99, 17.33], [-2.47, -0.21, 17.33], [-4.06, 5.99, 19.42], [-4.49, 2.79, 19.42], [-6.36, 2.99, 21.51], [-2.47, -0.21, 21.51], [-13.22, -6.03, 23.63], [-4.46, 2.83, 23.56], [-6.29, 3.11, 25.88], [-2.47, -0.12, 25.81], [-12.96, -5.7, 27.93], [-4.47, 2.91, 28.11], [-13.26, 0.07, 7.1], [-13.45, -3.24, 6.83], [-2.24, 2.94, 8.71], [-15.48, -0.22, 8.9], [-13.05, 0.08, 11.17], [-13.42, -3.21, 11.09], [-2.04, 2.99, 13.16], [-15.43, -0.21, 13.16], [-12.98, -0.01, 15.25], [-13.41, -3.21, 15.25], [-2.04, 2.99, 17.33], [-15.43, -0.21, 17.33], [-12.98, -0.01, 19.42], [-13.41, -3.21, 19.42], [-2.04, 2.99, 21.51], [-15.43, -0.21, 21.51], [-13.02, -0.04, 23.6], [-13.41, -3.19, 23.63], [-15.25, -2.94, 25.78], [-15.33, -0.14, 25.61], [-11.3, 0.41, 28.67], [-13.27, -2.97, 27.69], [-8.94, 0.07, 7.1], [-9.13, -3.24, 6.83], [-11.16, -3.07, 8.71], [-11.16, -0.22, 8.9], [-8.73, 0.08, 11.17], [-9.1, -3.21, 11.09], [-10.96, -3.01, 13.16], [-11.11, -0.21, 13.16], [-8.66, -0.01, 15.25], [-9.09, -3.21, 15.25], [-10.96, -3.01, 17.33], [-11.11, -0.21, 17.33], [-8.66, -0.01, 19.42], [-9.09, -3.21, 19.42], [-10.96, -3.01, 21.51], [-11.11, -0.21, 21.51], [-8.76, -0.01, 23.68], [-9.11, -3.2, 23.55], [-11.01, -2.92, 25.69], [-11.12, -0.16, 25.58], [-8.65, 0.1, 27.89], [-9.0, -3.3, 27.69], [-5.49, -0.03, 41.17], [-6.15, -2.3, 41.08], [-10.92, 1.09, 40.55], [-12.96, -0.84, 40.61], [-10.23, -1.62, 40.61], [-10.32, -4.47, 39.95], [-7.79, -0.32, 39.96], [-8.27, -2.9, 40.1], [-8.68, 2.09, 40.09], [-11.38, -0.48, 38.72], [-5.43, 0.23, 38.57], [-6.19, -2.4, 38.19], [-12.28, 1.7, 38.05], [-9.47, 0.91, 38.04], [-9.43, -1.87, 37.78], [-7.17, 2.35, 37.78], [-7.47, -0.26, 37.35], [-10.57, -4.25, 37.34], [-10.72, 1.87, 36.16], [-11.39, -0.48, 36.17], [-5.51, -0.06, 35.64], [-7.57, -1.96, 35.58], [-8.81, 3.25, 35.58], [-8.82, 0.47, 35.19], [-13.07, 1.66, 35.19], [-6.79, 2.08, 34.89], [-9.91, -1.92, 34.87], [-5.94, -1.73, 33.7], [-10.68, 1.96, 33.64], [-11.5, -0.65, 33.15], [-6.89, 0.41, 33.06], [-10.73, -3.34, 33.0], [-8.04, 2.87, 32.68], [-8.36, -1.96, 32.74], [-12.77, 1.44, 32.42], [-9.23, 0.43, 32.44], [-5.37, 0.67, 31.07], [-5.97, -1.7, 31.2], [-10.79, 1.74, 30.72], [-12.86, -0.14, 30.49], [-10.14, -0.94, 30.59], [-10.09, -3.73, 30.2], [-7.71, 0.39, 30.2], [-8.08, -2.17, 30.09], [-8.56, 2.74, 29.99], [-12.11, -3.03, 41.17], [-12.76, -5.3, 41.08], [-4.3, 4.09, 40.55], [-6.34, 2.16, 40.61], [-3.61, 1.38, 40.61], [-3.7, -1.47, 39.95], [-14.41, -3.32, 39.96], [-1.65, 0.1, 40.1], [-15.3, -0.92, 40.09], [-4.76, 2.52, 38.72], [-12.05, -2.78, 38.57], [-12.81, -5.4, 38.19], [-5.66, 4.7, 38.05], [-2.85, 3.91, 38.04], [-2.81, 1.13, 37.78], [-13.79, -0.65, 37.78], [-14.09, -3.26, 37.35], [-3.95, -1.25, 37.34], [-4.1, 4.87, 36.16], [-4.77, 2.52, 36.17], [-12.13, -3.06, 35.64], [-0.96, 1.05, 35.58], [-15.43, 0.24, 35.58], [-15.44, -2.53, 35.19], [-6.45, 4.66, 35.19], [-13.43, -0.92, 34.88], [-3.28, 1.09, 34.86], [-12.6, -4.74, 33.67], [-4.09, 4.94, 33.63], [-4.89, 2.36, 33.09], [-13.51, -2.57, 33.04], [-4.06, -0.33, 33.01], [-14.78, -0.16, 32.66], [-1.73, 1.05, 32.69], [-6.1, 4.49, 32.23], [-2.61, 3.41, 32.39], [-12.03, -2.38, 31.02], [-12.67, -4.72, 31.13], [-4.02, 4.61, 30.69], [-6.14, 2.84, 30.32], [-3.37, 1.95, 30.51], [-3.57, -0.78, 30.07], [-14.38, -2.46, 30.16], [-1.48, 0.53, 29.91], [-15.21, -0.1, 29.73]], "largest_force_eV_per_A": 0.028}, "notes_on_the_results": {"warnings": ["The Fermi level has reached r²SCAN's own valence band, whose carriers hold it back, so the barriers are less sure. The edges are read just behind the relaxed atoms.", "A negative barrier's size isn't reliable, since the edges were corrected after the charge had settled, and the k-mesh misses the band's extremum. It means that there is little or no barrier, and that the other is about the gap.", "The joined cell has rearranged, moving an atom of Ge in GeTe by 1.9 Å, and another search could end elsewhere.", "The crystals have begun to react or mix, and the values include that. These atoms have lost at least half of their shortest bonds to their own crystal, and are bonded to the other: 1 Ge of GeTe (from Te to Pd).", "The comparison with measurements had no search of the whole zone, and took every spin–orbit shift from r²SCAN, so it doesn't test how the edges of GeTe are found here."]}, "run_times": ["structure search with the learned potential PET-MAD and D3 (178 atoms): 316 s on 16 vCPUs (AMD EPYC).", "r²SCAN+rVV10 potentials and edges of a bulk crystal in our DFT code (2 atoms): 11 s on 16 vCPUs (AMD EPYC).", "HSE06 band edges of a bulk crystal in our DFT code (2 atoms): 11 s on 16 vCPUs (AMD EPYC).", "r²SCAN+rVV10 relaxation of a slab in our DFT code, 3 runs (88 to 178 atoms): 121 to 781 s each on 16 vCPUs (AMD EPYC).", "r²SCAN+rVV10 single point of a slab in our DFT code (178 atoms): 328 s on 60 vCPUs (AMD EPYC).", "r²SCAN+rVV10 single point of a slab in our DFT code, 2 runs (88 to 90 atoms): 167 to 168 s each on 16 vCPUs (AMD EPYC).", "HSE06 band edges of GeTe, at listed points and over the zone, in our DFT code (2 atoms): 11 s on 16 vCPUs (AMD EPYC).", "HSE06 band edges of GeTe over the zone, without and with spin–orbit coupling, each started from r²SCAN, in our DFT code (2 atoms): 110 s on 16 vCPUs (Intel Xeon)."]}